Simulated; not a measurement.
{"formula": "Ba11Ir4O24", "space_group": "I4_1/a", "property": "orbital make-up of the electronic states", "method": {"name": "r²SCAN, with Löwdin's projections of the states", "program": "our DFT code", "known_error": "In our tests on 61 crystals, our DFT code and VASP agreed within 0.05 eV on a centre and 1 point on a share nine times in ten, but another choice of orbitals often changes a share by 10 to 60% of itself, and typically moves a centre by 0.1 eV, or by 0.3 for an early metal's d and 0.7 for a metal's p."}, "notes": ["Our DFT code projects the states on free atoms' orbitals, made orthogonal by Löwdin's method, and our own script averages over energy, so counts and shares are approximate.", "A shell's centre is the mean energy of the middle 80% of its filled states, over all its element's atoms, and its marks are the means around their 10% and 90% points. Its count includes its share of the bonds, so a formally empty shell has one too.", "What a shell has below the lowest energy that is counted, as in the 2s bands of N, O and F, is left out, so its count can be short.", "Energies are from the valence-band top, and states are counted down to −12 eV, or −17 for Ba 5p. A shell may have gaps between its marks, so its centre is a mean and needn't be a level. Weight in a distant band can pull a mark far out, and the centre too.", "The shares of the highest filled and the lowest empty state are means over any states that are degenerate with them. Those within 0.3 eV can differ, since a flatter band nearby can outweigh that state.", "The rest of the states lies in shells that aren't named, such as most elements' outer s, or in no orbital, as between the atoms. Most metals' empty p shells aren't projected on, so their neighbours' counts and shares take in part of that weight.", "The empty d shell of Ba is projected on for the shares, and not for the counts.", "The d shell of Ba is wide enough to take in part of the neighbours' states, so its weight in the filled states can be too high.", "These states are calculated without spin–orbit coupling, which would split Ba 5p and Ir 5d, and could mix or swap the make-up of the band edges.", "The remaining notes are on the crystal's structure and ground state.", "The magnetic orders were compared without spin–orbit coupling, which is strong on Ir, and can change which is lowest.", "r²SCAN can choose the wrong magnetic order, or give one to a crystal that really has none."], "caution": "The crystal's structure or ground state is in some doubt; see the notes after the results.", "values": {"filled_shells": {"Ba 5p": {"electrons_per_atom": 5.9, "centre_eV": -11.23, "lower_mark_eV": -11.8, "upper_mark_eV": -10.0}, "Ir 5d": {"electrons_per_atom": 6.0, "centre_eV": -5.27, "lower_mark_eV": -6.3, "upper_mark_eV": -0.8}, "O 2p": {"electrons_per_atom": 5.1, "centre_eV": -2.52, "lower_mark_eV": -5.7, "upper_mark_eV": -0.9}}, "shares_within_0.3_eV_of_the_valence_band_top_percent": {"O 2p": 57, "Ir 5d": 34, "Ba 5d": 5, "the rest": 4}, "shares_within_0.3_eV_of_the_conduction_band_bottom_percent": {"O 2p": 56, "Ir 5d": 36, "Ba 5d": 5, "the rest": 4}, "shares_of_the_highest_filled_state_percent": {"O 2p": 60, "Ir 5d": 34, "Ba 5d": 3, "the rest": 3}, "shares_of_the_lowest_empty_state_percent": {"O 2p": 53, "Ir 5d": 36, "Ba 5d": 6, "the rest": 4}}, "structure": {"origin_choice": 2, "cell": {"a": 12.267, "c": 16.74}, "sites": [["Ba", "4a", 0, 0.25, 0.125], ["Ba", "8e", 0, 0.25, 0.3606], ["Ba", "16f", 0.028, 0.0408, 0.7199], ["Ba", "16f", 0.2085, 0.014, 0.1353], ["Ir", "8c", 0, 0, 0], ["Ir", "8d", 0, 0, 0.5], ["O", "16f", 0.0112, 0.4875, 0.1148], ["O", "16f", 0.0732, 0.4261, 0.5835], ["O", "16f", 0.0957, 0.1183, 0.4819], ["O", "16f", 0.0988, 0.4347, 0.4243], ["O", "16f", 0.1127, 0.3872, 0.9881], ["O", "16f", 0.1112, 0.1113, 0.0025]], "relaxed_in": "r²SCAN", "starting_structure": "a guess, made by putting other elements into another crystal's structure, and relaxing or resizing it with learned potentials"}, "ground_state": {"method": "r²SCAN", "program": "our DFT code", "energy_above_hull_meV_per_atom": 0, "magnetic_order": "antiferromagnetic", "kind_of_order_is_decided_in_this_method": false}, "notes_on_the_results": {"notes": ["The highest energy at which Ba 5p holds most of the states is −10.70 eV, and the next band begins 4.15 eV above that.", "The remaining notes are on the crystal's structure and ground state.", "The magnetic order is undecided, since the lowest states are too close to rank with confidence.", "Without a U, the gap in r²SCAN of a compound with moments on an open d shell can be several times too narrow."]}, "run_times": {"this_property": ["Our DFT code, r²SCAN single point with density of states, 2 runs (78 atoms, 4×4×4 k-mesh, 7×7×7 k-mesh for the density of states, spin-polarised): 39 to 46 min each on 16 vCPUs (AMD EPYC).", "Of these, the runs added for the analysis of the shells (methods run: r²SCAN) used 10 vCPU-hours.", "Of these, the runs added for the analysis of the band edges (methods run: r²SCAN) used 12 vCPU-hours.", "A calculation may also rest on runs that weren't added for it."]}}